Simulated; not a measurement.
{"material": "P3₁21 GeO₂(10-11) on P2₁/m HfS₃(001)", "family": "junctions of semiconductors and insulators", "design": {"substrate": "HfS3", "film": "GeO2 P3_121", "fit": 1}, "method": "One abrupt interface between two stoichiometric slabs in vacuum, at 0 K, with the film strained to the substrate. Indices are on the axes of each space group's standard setting. Each crystal was relaxed beforehand in r²SCAN+rVV10 in VASP. The learned potential PET-MAD ranked its faces and endings, and with D3 chose the arrangement, and but for magnetic metals and some other magnets set the film's thinning and inner displacements and each slab's far face, which DFT holds as they are. r²SCAN+rVV10 in our DFT code (PAW, 480 eV, dipole correction) relaxed up to 6 Å on each side of the interface, and the same atoms of each slab alone, for up to three pairs of endings. The values are those of the pair with the highest work of separation less the cost of its two cuts, which is the potential's less what the bare slabs gain in DFT. That pair's bare film is then compared, by its shape, with a table, made once beforehand, of the substrates that this library's calculations relaxed for the same cut of its face. Here the most like of them lies clearly above the lowest in a cell that tiles this one, of those with no more paired anions. So the film is also started from that lowest slab, strained to fit, and relaxed and run in the same way as the search's. It ends 0.73 J/m² lower, so the work of separation, the film's bare levels and the dipole are that film's. The field that carries the film's band edges to the interface in the joined cell is still fitted with the search's own film. Band edges are those of the unstrained bulk crystals in HSE06, plus any spin–orbit shift, lined up by the atoms' potentials in each slab's middle, and followed to the interface along any field there. The spin–orbit shifts of HfS₃ and GeO₂ are from r²SCAN in VASP. For HfS₃, VASP's first run ended with a residual of over 0.02 in its density, so the shifts are a second's, which left the kinetic energy's density unmixed.", "check_against_measurements": {"summary": "The valence offsets were compared with published measurements on 103 pairs, whatever face was measured, and the conduction offsets on 40, many of them derived from measured gaps. They were 0.91 and 0.93 eV off (root mean square). Half of the valence offsets were within 0.38 eV, but 19 missed by over 1 eV, and the worst by 3.9 eV. Sorted afterwards, those with a face that is said to be made neutral by a partly filled plane, or with a warning of a field, did no better than predicting no change, and those with a gap of over 6 eV were about 1.2 eV off. The work and the dipole are unchecked. About a fifth of the library was added after this comparison: most of its magnets, ordered alloys and semimetals, every crystal of over 24 atoms, and those with Pr, Nd or a noble gas.", "properties": {"valence offset": {"bar": "missed, with a mean error in a change of 0.92 eV, against a bar of 0.35 and 1.76 for predicting no change", "least_change_taken_as_resolved": "0.95 eV"}, "conduction offset": {"bar": "missed, with a mean error in a change of 0.70 eV, against a bar of 0.35 and 1.42 for predicting no change", "least_change_taken_as_resolved": "0.95 eV"}}}, "warnings": ["Nothing tests how far the two crystals would react in time, or whether this interface could be grown. Other faces, endings or oxygen contents can give very different values."], "caution": "Some of these results are doubtful; see the notes after them.", "substrate": {"formula": "HfS3", "space_group": "P2_1/m", "lattice_lengths_A": [5.096, 3.591, 8.996], "face": "(001)", "cells_in_the_ending": 1, "outer_planes_before_relaxing": "S₂, Hf at 1.6 Å, S at 2.5 Å", "on_the_relaxed_bare_face": "each element's outermost atom lies at a depth of 0.0 Å for S and 1.6 Å for Hf", "hse06_gap_eV": 1.93, "r2scan_rvv10_gap_without_spin_orbit_coupling_eV": 1.41, "spin_orbit_coupling_included": true, "bare_ionisation_energy_eV": 6.53, "bare_electron_affinity_eV": 4.6}, "film": {"formula": "GeO2", "space_group": "P3_121", "lattice_lengths_A": [4.927, 4.927, 5.651], "face": "(10-11)", "cells_in_the_ending": 1, "outer_planes_before_relaxing": "O, GeO at 0.9 Å, GeO₂ at 1.3 Å, GeO at 1.8 Å", "on_the_relaxed_bare_face": "each element's outermost atom lies at a depth of 0.0 Å for O and 1.1 Å for Ge", "note": "The lattice lengths are the unstrained crystal's, and the bare levels the strained film's.", "hse06_gap_eV": 5.43, "r2scan_rvv10_gap_without_spin_orbit_coupling_eV": 4.14, "spin_orbit_coupling_included": true, "bare_ionisation_energy_eV": 9.44, "bare_electron_affinity_eV": 4.01}, "fit": "2 cells of GeO₂(10-11) on 4 of HfS₃(001), with [1-210] along [100], in 73.2 Å² and 204 atoms; the film is strained by +3.4% and +1.4% in the plane and −0.9% along its normal", "values": {"valence_offset_eV": null, "conduction_offset_eV": null, "work_of_separation_J_per_m2": null, "shortest_distance_across_A": null, "interface_dipole_eV": null, "alignment": null}, "standard_errors": {"valence_offset_eV": null, "conduction_offset_eV": null, "interface_dipole_eV": null}, "definitions": {"valence_offset_eV": "The film's valence edge less the substrate's.", "conduction_offset_eV": "The film's conduction edge less the substrate's.", "work_of_separation_J_per_m2": "The energy to part the interface into two relaxed slabs, with the film still strained.", "shortest_distance_across_A": "The shortest distance between an atom of the substrate and one of the film.", "interface_dipole_eV": "How far joining raises the film's levels against the substrate's, from where a common vacuum level puts them.", "standard_errors": "Rough allowances for tied endings, a field in a slab, charge in r²SCAN's bands or a semimetal's gap on the k-mesh. They aren't statistical, and leave out the method's own error."}, "search": ["HfS₃ ends, before relaxing and in one cell of its face, in S₂, Hf at 1.6 Å, S at 2.5 Å", "GeO₂ ends, before relaxing and in one cell of its face, in O, GeO at 0.9 Å, GeO₂ at 1.3 Å, GeO at 1.8 Å", "GeO₂ is chiral, and the search may have laid it in either hand"], "other_endings": [], "bonding": null, "structure": {"cell_A": [[0.0, 5.096, 0.0], [-14.364, 0.0, 0.0], [0.0, 0.0, 60.48]], "symbols": "S S Hf S S Hf S S S S Hf S S Hf S S S S Hf S S Hf S S S S Hf S S Hf S S S S Hf S S Hf S S S S Hf S S Hf S S S S Hf S S Hf S S S S Hf S S Hf S S S S Hf S S Hf S S S S Hf S S Hf S S S S Hf S S Hf S S S S Hf S S Hf S S O O Ge O Ge O Ge O O O O Ge O Ge O Ge O O O O Ge O Ge O Ge O O O O Ge O Ge O Ge O O O O Ge O Ge O Ge O O O O Ge O Ge O Ge O O O O Ge O Ge O Ge O O O O Ge O Ge O Ge O O O O Ge O Ge O Ge O O O O Ge O Ge O Ge O O O O Ge O Ge O Ge O O O O Ge O Ge O Ge O O", "substrate_atoms": 96, "positions_from_the_learned_potential_A": [[-9.87, 4.94, 7.74], [-9.88, 1.92, 7.75], [-8.08, 0.88, 9.3], [-8.08, 3.43, 10.2], [-9.88, 0.87, 11.15], [-9.87, 3.42, 12.05], [-8.08, 2.38, 13.59], [-8.08, 4.45, 13.61], [-9.87, 1.02, 16.65], [-9.87, 3.1, 16.67], [-8.08, 2.05, 18.21], [-8.08, 4.6, 19.11], [-9.87, 2.05, 20.07], [-9.87, 4.6, 20.97], [-8.08, 3.56, 22.51], [-8.08, 0.54, 22.53], [-9.87, 2.2, 25.57], [-9.87, 4.28, 25.59], [-8.08, 3.23, 27.13], [-8.09, 0.68, 28.02], [-9.86, 3.23, 28.99], [-9.91, 0.68, 29.88], [-8.09, 4.66, 31.33], [-8.11, 1.61, 31.66], [-6.28, 4.94, 7.74], [-6.29, 1.92, 7.75], [-4.49, 0.88, 9.3], [-4.49, 3.43, 10.2], [-6.29, 0.87, 11.15], [-6.28, 3.42, 12.05], [-4.49, 2.38, 13.59], [-4.49, 4.45, 13.61], [-6.28, 1.02, 16.65], [-6.28, 3.1, 16.67], [-4.49, 2.05, 18.21], [-4.49, 4.6, 19.11], [-6.28, 2.05, 20.07], [-6.28, 4.6, 20.97], [-4.49, 3.56, 22.51], [-4.49, 0.54, 22.53], [-6.28, 2.2, 25.57], [-6.28, 4.28, 25.59], [-4.49, 3.23, 27.13], [-4.51, 0.71, 28.04], [-6.27, 3.23, 29.04], [-6.37, 0.72, 29.83], [-4.51, 4.8, 31.29], [-4.28, 1.73, 31.66], [-2.69, 4.94, 7.74], [-2.7, 1.92, 7.75], [-0.9, 0.88, 9.3], [-0.9, 3.43, 10.2], [-2.69, 0.87, 11.15], [-2.69, 3.42, 12.05], [-0.9, 2.38, 13.59], [-0.9, 4.45, 13.61], [-2.69, 1.02, 16.65], [-2.69, 3.1, 16.67], [-0.9, 2.05, 18.21], [-0.9, 4.6, 19.11], [-2.69, 2.05, 20.07], [-2.69, 4.6, 20.97], [-0.9, 3.56, 22.51], [-0.9, 0.54, 22.53], [-2.69, 2.2, 25.57], [-2.69, 4.28, 25.59], [-0.9, 3.23, 27.13], [-0.89, 0.67, 28.04], [-2.69, 3.24, 29.01], [-2.7, 0.71, 29.84], [-0.92, 4.84, 31.74], [-0.85, 1.78, 31.31], [-13.46, 4.94, 7.74], [-13.47, 1.92, 7.75], [-11.67, 0.88, 9.3], [-11.67, 3.43, 10.2], [-13.47, 0.87, 11.15], [-13.47, 3.42, 12.05], [-11.67, 2.38, 13.59], [-11.67, 4.45, 13.61], [-13.47, 1.02, 16.65], [-13.47, 3.1, 16.67], [-11.67, 2.05, 18.21], [-11.67, 4.6, 19.11], [-13.47, 2.05, 20.07], [-13.47, 4.6, 20.97], [-11.67, 3.56, 22.51], [-11.67, 0.54, 22.53], [-13.47, 2.2, 25.57], [-13.47, 4.28, 25.59], [-11.67, 3.23, 27.13], [-11.66, 0.69, 28.01], [-13.48, 3.23, 29.0], [-13.4, 0.67, 29.84], [-11.66, 4.71, 31.36], [-11.68, 1.7, 31.41], [-10.5, 2.27, 52.74], [-8.32, 0.37, 52.03], [-12.43, 5.01, 50.67], [-6.46, 3.38, 51.48], [-9.71, 1.4, 51.58], [-5.56, 0.8, 50.94], [-7.04, 4.97, 51.02], [-10.76, 0.27, 50.59], [-8.98, 2.24, 50.14], [-7.52, 4.86, 49.32], [-5.56, 2.78, 48.72], [-9.59, 2.16, 48.54], [-11.07, 3.11, 48.32], [-7.0, 3.78, 48.09], [-9.93, 0.61, 47.82], [-11.33, 4.7, 47.69], [-8.27, 2.74, 47.53], [-6.46, 4.73, 46.75], [-11.87, 4.72, 46.05], [-10.15, 2.68, 45.26], [-7.0, 4.64, 45.09], [-8.49, 0.44, 44.87], [-11.47, 3.69, 44.71], [-7.31, 3.0, 44.58], [-8.78, 2.08, 44.35], [-5.66, 0.19, 44.15], [-11.03, 4.73, 43.38], [-9.26, 2.17, 42.67], [-7.54, 0.14, 41.89], [-11.57, 4.64, 41.71], [-5.88, 2.99, 41.5], [-8.86, 1.14, 41.33], [-11.88, 3.0, 41.21], [-6.17, 4.63, 40.98], [-10.23, 0.19, 40.78], [-8.42, 2.18, 40.0], [-6.65, 4.72, 39.3], [-12.13, 0.17, 38.58], [-8.99, 2.08, 38.37], [-10.48, 2.97, 38.14], [-6.27, 3.58, 38.04], [-9.25, 0.41, 37.94], [-10.75, 4.64, 37.73], [-7.66, 2.7, 37.43], [-5.7, 4.34, 36.58], [-11.24, 4.86, 36.08], [-9.51, 2.83, 35.02], [-6.48, 4.27, 35.01], [-7.73, 0.39, 35.18], [-10.57, 4.18, 34.63], [-6.97, 2.81, 34.17], [-8.48, 1.64, 34.24], [-12.03, 3.3, 34.03], [-9.89, 0.41, 33.7], [-3.32, 4.82, 52.74], [-1.14, 2.92, 52.03], [-5.25, 2.46, 50.67], [-13.64, 0.83, 51.48], [-2.52, 3.95, 51.58], [-12.74, 3.35, 50.94], [-14.23, 2.42, 51.02], [-3.58, 2.82, 50.59], [-1.8, 4.79, 50.14], [-0.34, 2.31, 49.32], [-12.75, 0.23, 48.72], [-2.41, 4.71, 48.54], [-3.89, 0.56, 48.32], [-14.19, 1.23, 48.09], [-2.75, 3.16, 47.82], [-4.15, 2.15, 47.69], [-1.09, 0.19, 47.53], [-13.64, 2.18, 46.75], [-4.69, 2.17, 46.05], [-2.96, 0.14, 45.26], [-14.18, 2.1, 45.09], [-1.31, 2.99, 44.87], [-4.29, 1.14, 44.71], [-0.13, 0.46, 44.58], [-1.6, 4.63, 44.35], [-12.84, 2.74, 44.15], [-3.85, 2.18, 43.38], [-2.08, 4.72, 42.67], [-0.36, 2.68, 41.89], [-4.39, 2.1, 41.71], [-13.06, 0.44, 41.5], [-1.68, 3.69, 41.33], [-4.7, 0.46, 41.21], [-13.35, 2.08, 40.98], [-3.05, 2.74, 40.78], [-1.24, 4.73, 40.0], [-13.84, 2.17, 39.3], [-4.92, 2.57, 38.57], [-1.73, 4.64, 38.32], [-3.21, 0.44, 38.04], [-13.42, 1.17, 37.94], [-2.1, 3.03, 37.74], [-3.57, 2.08, 37.59], [-0.41, 0.2, 37.37], [-12.97, 2.27, 36.64], [-4.12, 2.06, 35.9], [-2.26, 0.27, 34.81], [-13.28, 2.49, 34.95], [-0.42, 3.37, 34.64], [-3.86, 0.97, 34.6], [-13.7, 0.92, 34.24], [-0.72, 4.98, 34.11], [-5.11, 4.97, 34.09], [-3.62, 1.99, 33.11]], "relaxed_positions_A": [[-9.87, 4.94, 7.74], [-9.88, 1.92, 7.75], [-8.08, 0.88, 9.3], [-8.08, 3.43, 10.2], [-9.88, 0.87, 11.15], [-9.87, 3.42, 12.05], [-8.08, 2.38, 13.59], [-8.08, 4.45, 13.61], [-9.87, 1.02, 16.65], [-9.87, 3.1, 16.67], [-8.08, 2.05, 18.21], [-8.08, 4.6, 19.11], [-9.87, 2.05, 20.07], [-9.87, 4.6, 20.97], [-8.08, 3.56, 22.51], [-8.08, 0.54, 22.53], [-9.87, 2.2, 25.57], [-9.87, 4.28, 25.59], [-8.08, 3.23, 27.13], [-8.07, 0.71, 28.07], [-9.87, 3.23, 29.0], [-9.92, 0.69, 29.89], [-8.06, 4.7, 31.34], [-8.13, 1.64, 31.76], [-6.28, 4.94, 7.74], [-6.29, 1.92, 7.75], [-4.49, 0.88, 9.3], [-4.49, 3.43, 10.2], [-6.29, 0.87, 11.15], [-6.28, 3.42, 12.05], [-4.49, 2.38, 13.59], [-4.49, 4.45, 13.61], [-6.28, 1.02, 16.65], [-6.28, 3.1, 16.67], [-4.49, 2.05, 18.21], [-4.49, 4.6, 19.11], [-6.28, 2.05, 20.07], [-6.28, 4.6, 20.97], [-4.49, 3.56, 22.51], [-4.49, 0.54, 22.53], [-6.28, 2.2, 25.57], [-6.28, 4.28, 25.59], [-4.49, 3.23, 27.13], [-4.48, 0.69, 28.02], [-6.29, 3.23, 29.01], [-6.21, 0.7, 29.89], [-4.45, 4.71, 31.36], [-4.47, 1.69, 31.49], [-2.69, 4.94, 7.74], [-2.7, 1.92, 7.75], [-0.9, 0.88, 9.3], [-0.9, 3.43, 10.2], [-2.69, 0.87, 11.15], [-2.69, 3.42, 12.05], [-0.9, 2.38, 13.59], [-0.9, 4.45, 13.61], [-2.69, 1.02, 16.65], [-2.69, 3.1, 16.67], [-0.9, 2.05, 18.21], [-0.9, 4.6, 19.11], [-2.69, 2.05, 20.07], [-2.69, 4.6, 20.97], [-0.9, 3.56, 22.51], [-0.9, 0.54, 22.53], [-2.69, 2.2, 25.57], [-2.69, 4.28, 25.59], [-0.9, 3.23, 27.13], [-0.9, 0.68, 28.01], [-2.69, 3.24, 28.98], [-2.67, 0.7, 29.88], [-0.87, 4.78, 31.44], [-0.87, 1.76, 31.38], [-13.46, 4.94, 7.74], [-13.47, 1.92, 7.75], [-11.67, 0.88, 9.3], [-11.67, 3.43, 10.2], [-13.47, 0.87, 11.15], [-13.47, 3.42, 12.05], [-11.67, 2.38, 13.59], [-11.67, 4.45, 13.61], [-13.47, 1.02, 16.65], [-13.47, 3.1, 16.67], [-11.67, 2.05, 18.21], [-11.67, 4.6, 19.11], [-13.47, 2.05, 20.07], [-13.47, 4.6, 20.97], [-11.67, 3.56, 22.51], [-11.67, 0.54, 22.53], [-13.47, 2.2, 25.57], [-13.47, 4.28, 25.59], [-11.67, 3.23, 27.13], [-11.65, 0.68, 28.01], [-13.46, 3.23, 28.97], [-13.47, 0.69, 29.85], [-11.69, 4.71, 31.37], [-11.7, 1.69, 31.44], [-10.53, 2.36, 52.79], [-8.35, 0.46, 52.08], [-12.46, 5.1, 50.73], [-6.49, 3.47, 51.53], [-9.73, 1.49, 51.64], [-5.59, 0.9, 50.99], [-7.07, 5.06, 51.07], [-10.79, 0.36, 50.64], [-9.01, 2.33, 50.2], [-7.55, 4.95, 49.37], [-5.59, 2.87, 48.78], [-9.62, 2.25, 48.6], [-11.1, 3.2, 48.38], [-7.03, 3.87, 48.15], [-9.96, 0.7, 47.87], [-11.36, 4.79, 47.75], [-8.3, 2.83, 47.58], [-6.49, 4.82, 46.81], [-11.9, 4.81, 46.1], [-10.18, 2.77, 45.32], [-7.03, 4.73, 45.14], [-8.52, 0.53, 44.93], [-11.5, 3.78, 44.76], [-7.34, 3.09, 44.64], [-8.81, 2.17, 44.41], [-5.69, 0.28, 44.21], [-11.06, 4.82, 43.43], [-9.29, 2.26, 42.73], [-7.57, 0.23, 41.94], [-11.6, 4.73, 41.77], [-5.91, 3.08, 41.55], [-8.89, 1.23, 41.39], [-11.91, 3.09, 41.26], [-6.2, 4.72, 41.03], [-10.26, 0.28, 40.83], [-8.45, 2.27, 40.06], [-6.68, 4.81, 39.35], [-12.14, 0.29, 38.63], [-9.03, 2.16, 38.41], [-10.51, 3.05, 38.23], [-6.3, 3.66, 38.1], [-9.28, 0.49, 37.99], [-10.78, 4.71, 37.77], [-7.7, 2.8, 37.49], [-5.72, 4.38, 36.63], [-11.27, 4.9, 36.12], [-9.59, 2.79, 35.07], [-6.48, 4.3, 35.04], [-7.7, 0.45, 35.22], [-10.64, 4.15, 34.66], [-7.04, 2.87, 34.21], [-8.52, 1.65, 34.27], [-12.12, 3.29, 34.11], [-9.9, 0.36, 33.75], [-3.34, 4.91, 52.79], [-1.17, 3.01, 52.08], [-5.28, 2.56, 50.73], [-13.67, 0.93, 51.53], [-2.55, 4.04, 51.64], [-12.77, 3.44, 50.99], [-14.25, 2.51, 51.07], [-3.61, 2.91, 50.64], [-1.83, 4.88, 50.2], [-0.37, 2.4, 49.37], [-12.78, 0.32, 48.78], [-2.44, 4.8, 48.6], [-3.92, 0.65, 48.38], [-14.21, 1.32, 48.15], [-2.78, 3.25, 47.87], [-4.17, 2.24, 47.75], [-1.12, 0.28, 47.58], [-13.67, 2.27, 46.81], [-4.72, 2.26, 46.1], [-2.99, 0.23, 45.32], [-14.21, 2.19, 45.14], [-1.34, 3.08, 44.93], [-4.32, 1.23, 44.76], [-0.16, 0.55, 44.64], [-1.63, 4.72, 44.41], [-12.87, 2.83, 44.21], [-3.88, 2.27, 43.43], [-2.11, 4.81, 42.73], [-0.39, 2.77, 41.94], [-4.42, 2.19, 41.77], [-13.09, 0.53, 41.55], [-1.71, 3.78, 41.39], [-4.73, 0.55, 41.26], [-13.38, 2.17, 41.03], [-3.08, 2.83, 40.83], [-1.27, 4.82, 40.06], [-13.86, 2.26, 39.35], [-5.0, 2.65, 38.68], [-1.82, 4.7, 38.36], [-3.32, 0.52, 38.44], [-13.44, 1.28, 37.99], [-2.13, 3.0, 38.01], [-3.61, 2.1, 37.76], [-0.41, 0.25, 37.47], [-13.05, 2.46, 36.75], [-4.1, 1.98, 36.05], [-2.42, -0.25, 36.06], [-13.44, 2.6, 35.04], [-0.53, 3.5, 34.66], [-3.67, 0.58, 35.07], [-13.95, 0.96, 34.61], [-1.08, 5.14, 34.86], [-5.02, 4.95, 34.23], [-2.37, 0.8, 33.86]], "largest_force_eV_per_A": 0.03}, "notes_on_the_results": {"warnings": ["The slab of GeO₂ carries a field. The values are less sure for that.", "Alone, the slab of GeO₂ has states deep in its gap, as a face that isn't fully reconstructed does. Its bare levels, the dipole and the work may therefore be far from a real surface's, and so may the line-up where the crystals hardly bond.", "The joined cell has rearranged, moving an atom of O in GeO₂ by 1.8 Å, and another search could end elsewhere.", "Alone, the slab of GeO₂ has rearranged, moving an atom of O by 2.0 Å. Its bare levels are that slab's, and the work is measured against it.", "The joined cell is the search's own, and wasn't started again from the lower bare film, so it may not be the lowest. A lower one would have a higher work, and could have another line-up and dipole.", "The comparison with measurements had each search's own bare slabs and joined cell, so it doesn't test a work that is found this way."], "why_null": "Values of valence_offset_eV, conduction_offset_eV, work_of_separation_J_per_m2, interface_dipole_eV, alignment, shortest_distance_across_A and bonding that aren't known to be sound are left out."}, "run_times": ["structure search with the learned potential PET-MAD and D3 (204 atoms): 439 s on 16 vCPUs (Intel Xeon).", "r²SCAN+rVV10 potentials and edges of a bulk crystal in our DFT code, 2 runs (8 to 9 atoms): 4 to 7 s each on 16 vCPUs (AMD EPYC, Intel Xeon).", "HSE06 band edges of a bulk crystal in our DFT code, 2 runs (8 to 9 atoms): 9 to 13 s each on 16 vCPUs (AMD EPYC, Intel Xeon).", "r²SCAN+rVV10 relaxation of a slab in our DFT code, 3 runs (96 to 204 atoms): 151 to 1,835 s each on 16 vCPUs (AMD EPYC).", "r²SCAN+rVV10 single point of a slab in our DFT code, 3 runs (96 to 204 atoms): 68 to 320 s each on 16 vCPUs (AMD EPYC, Intel Xeon).", "r²SCAN+rVV10 relaxation of the film that starts from the table's slab in our DFT code (108 atoms): 446 s on 16 vCPUs (Intel Xeon).", "r²SCAN+rVV10 single point of the film that starts from the table's slab in our DFT code (108 atoms): 91 s on 16 vCPUs (Intel Xeon).", "HSE06 band edges of HfS₃, at listed points and over the zone, in our DFT code (8 atoms): 8 s on 16 vCPUs (AMD EPYC).", "HSE06 band edges of GeO₂, at listed points and over the zone, in our DFT code (9 atoms): 12 s on 16 vCPUs (Intel Xeon)."]}